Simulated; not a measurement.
{"formula": "K3TaPoSe3", "space_group": "R3m", "property": "band gap", "method": {"name": "HSE06, without phonons or spin–orbit coupling, but for the values that name the coupling", "program": "dft", "known_error": "We have no test against measurement on compounds of Po or At, and in our tests on 56 of Tl, Pb or Bi, HSE06 without spin–orbit coupling missed the measured gap by 0.5 eV on average, and was usually too wide."}, "notes": ["The change that spin–orbit coupling makes to the gap is from HSE06 made self-consistent with it.", "In our tests on 16 gaps under 4 eV, HSE06 with the coupling was 0.2 eV narrower than measured on average, and it can be 1 eV narrower in an ionic crystal.", "Coordinates of k are in the reciprocal axes of the conventional cell.", "The remaining notes are on the crystal's structure and ground state.", "Nearly all the compounds of Po from which the hull is built are copies of like elements' compounds, so a missing competing phase is likelier than usual."], "values": {"band_gap_eV": 2.63, "gap_type": "direct", "valence_top_at": "zone-boundary point k = (0, 1, 0.5)", "conduction_bottom_at": "zone-boundary point k = (0, 1, 0.5)", "least_direct_gap_eV": 2.63, "band_gap_with_spin_orbit_eV": 2.17, "least_direct_gap_with_spin_orbit_eV": 2.17}, "structure": {"cell": {"a": 11.016, "c": 7.744}, "sites": [["K", "9b", 0.1506, 0.8494, 0], ["Ta", "3a", 0, 0, 0.6294], ["Po", "3a", 0, 0, 0.2729], ["Se", "9b", 0.2156, 0.7844, 0.4011]], "relaxed_in": "r²SCAN+rVV10", "starting_structure": "a guess, made by putting other elements into another crystal's structure, with its cell estimated from like compounds, by learned potentials and a fit to DFT's volumes"}, "ground_state": {"method": "r²SCAN+rVV10", "program": "dft", "energy_above_hull_meV_per_atom": 26, "band_gap_eV": 2.15, "band_gap_with_spin_orbit_eV": 1.72, "magnetic_order": "none"}, "run_times": {"this_property": ["HSE06 single point with band energies, 2 runs (8 atoms, bands at 2 k-points): 46 s (28 k-points) and 50 s (3×3×3 k-mesh) on 16 vCPUs (Intel Xeon).", "HSE06+SOC single point with band energies (8 atoms, 3×3×3 k-mesh, bands at 2 k-points): 2.6 min on 16 vCPUs (AMD EPYC).", "Together these used 67 vCPU-minutes."]}}